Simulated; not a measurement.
{"material": "Cmcm Y₃Ge₄(001) on I4₁/amd Mg₂NF(101)", "family": "metals on semiconductors and insulators", "design": {"substrate": "Mg2NF", "film": "Y3Ge4", "fit": 1}, "method": "One abrupt interface between two stoichiometric slabs in vacuum, at 0 K, with the film strained to the substrate. Indices are on the axes of each space group's standard setting. Each crystal was relaxed beforehand in r²SCAN+rVV10 in VASP. The learned potential PET-MAD ranked its faces and endings, and with D3 chose the arrangement, and but for magnetic metals and some other magnets set the film's thinning and inner displacements and each slab's far face, which DFT holds as they are. r²SCAN+rVV10 in our DFT code (PAW, 480 eV, dipole correction) relaxed up to 6 Å on each side of the interface, and the same atoms of each slab alone, for up to three pairs of endings. The values are those of the pair with the highest work of separation less the cost of its two cuts, which is the potential's less what the bare slabs gain in DFT. Band edges are those of the unstrained bulk crystals in HSE06, plus any spin–orbit shift from r²SCAN in VASP, lined up by the atoms' potentials in each slab's middle, and followed to the interface along any field there.", "check_against_measurements": {"summary": "The barriers were compared with published measurements on 249 pairs, whatever face was measured and with a pair's two barriers related by its measured gap, and were 0.45 eV off for electrons and 0.53 for holes (root mean square), with the largest misses on wide gaps. Their differences between two substrates under one metal beat predicting none, though for electrons only narrowly without the gaps of over 5 eV, but those between two metals on one substrate didn't: they were 0.44 eV off against 0.38, though 70% of those measured at 0.2 eV or more had the right sign. The works were compared with those of 62 pairs, mostly from liquid drops on ceramics or glass and then raised by 28% (the median by which the solid metals' calculated surface energies exceed their liquids' measured surface tensions), and were 0.76 J/m² too high on average, most of all on nitrides, SiC and diamond, and their differences were worse than predicting none (1.04 against 0.54 J/m²). The dipole is unchecked. Where two metals' barriers were calculated to differ by 0.65 eV or more, the measured difference was typically a third of that, so a ranking of metals is the calculation's, and may not hold in real contacts. The 25 electron barriers that were calculated at 0.6 eV or less, with 1.5 eV or more for holes, were 0.5 eV too low on average. About a fifth of the library was added after this comparison: most of its magnets, ordered alloys and semimetals, every crystal of over 24 atoms, and those with Pr, Nd or a noble gas. Eleven electron barriers with those metals, seven of them Cr's, were then 0.77 eV off, or 0.43 without Cr on BN, which was 2.2 eV too low. Three more were stopped unfinished.", "properties": {"electron barrier": {"bar": "missed, with an error in a change of substrate of 0.63 eV, against a bar of 0.40 and 1.31 for predicting no change", "least_change_taken_as_resolved": "0.65 eV"}, "hole barrier": {"bar": "missed, with an error in a change of substrate of 0.80 eV, against a bar of 0.40 and 1.71 for predicting no change", "least_change_taken_as_resolved": "0.8 eV"}}, "failed": {"a barrier's change between two metals on one substrate": "an error of 0.44 eV, against a bar of 0.40 and 0.38 for predicting no change", "work of separation": "an error in a change of 1.04 J/m², against a bar of 0.45 and 0.54 for predicting no change"}}, "known_limit": "Against measurements of liquid metals on crystals with a gap, this method's works of separation did worse than predicting no change. They are those of ideal, clean faces, and can be many times the measured ones, above all on diamond, SiC and nitrides. Our DFT code often warns that a k-mesh, which is shifted off Γ, lacks the crystal's symmetry. For 107 bulk crystals with that warning, the HSE06 gaps were within 0.1 eV of VASP's. Its effect on the slabs is untested.", "warnings": ["Nothing tests how far the two crystals would react in time, or whether this interface could be grown. Other faces, endings or oxygen contents can give very different values."], "caution": "Some of these results are doubtful; see the notes after them.", "substrate": {"formula": "Mg2NF", "space_group": "I4_1/amd", "lattice_lengths_A": [4.156, 4.156, 9.986], "face": "(101)", "cells_in_the_ending": 1, "outer_planes_before_relaxing": "MgF, MgN at 1.0 Å, MgN at 1.8 Å, MgF at 2.8 Å", "on_the_relaxed_bare_face": "each element's outermost atom lies at a depth of 0.0 Å for F, 0.3 Å for Mg and 1.1 Å for N", "hse06_gap_eV": 3.67, "r2scan_rvv10_gap_without_spin_orbit_coupling_eV": 2.93, "spin_orbit_coupling_included": false, "bare_ionisation_energy_eV": 4.45, "bare_electron_affinity_eV": 0.78}, "film": {"formula": "Y3Ge4", "space_group": "Cmcm", "lattice_lengths_A": [4.066, 10.633, 14.208], "face": "(001)", "cells_in_the_ending": 1, "outer_planes_before_relaxing": "YGe, YGe at 2.2 Å", "on_the_relaxed_bare_face": "each element's outermost atom lies at a depth of 0.0 Å for Ge and 0.0 Å for Y", "note": "The lattice lengths are the unstrained crystal's, and the bare levels the strained film's.", "bare_work_function_eV": 3.08}, "fit": "1 cell of Y₃Ge₄(001) on 1 of Mg₂NF(101), with [100] along [010], in 22.5 Å² and 54 atoms; the film is strained by +2.2% and +1.7% in the plane and −1.3% along its normal", "values": {"electron_barrier_eV": 0.37, "hole_barrier_eV": 3.3, "work_of_separation_J_per_m2": 1.58, "shortest_distance_across_A": 2.39, "interface_dipole_eV": 1.93}, "standard_errors": {}, "definitions": {"electron_barrier_eV": "The substrate's conduction edge less the Fermi level.", "hole_barrier_eV": "The Fermi level less the substrate's valence edge.", "work_of_separation_J_per_m2": "The energy to part the interface into two relaxed slabs, with the film still strained.", "shortest_distance_across_A": "The shortest distance between an atom of the substrate and one of the film.", "interface_dipole_eV": "How far joining raises the film's levels against the substrate's, from where a common vacuum level puts them."}, "search": ["the learned potential PET-MAD, with D3's dispersion, relaxed 48 placings of 3 pairs of endings, and has a work of separation of 1.76 J/m² for this one", "Mg₂NF ends, before relaxing and in one cell of its face, in MgF, MgN at 1.0 Å, MgN at 1.8 Å, MgF at 2.8 Å", "Y₃Ge₄ ends, before relaxing and in one cell of its face, in YGe, YGe at 2.2 Å"], "other_endings": ["in the same DFT with Y₃Ge₄ ending in YGe, Ge at 1.5 Å, YGe at 3.0 Å, which ranks 0.23 J/m² behind: electron barrier 0.93 eV, hole barrier 2.74 eV, dipole +2.41 eV and work of separation 1.44 J/m², with a bare work function of 4.12 eV for Y₃Ge₄ and Y–N nearest across (its joined cell's furthest atom, of F, moved 0.77 Å)", "in the same DFT with Y₃Ge₄ ending in Ge, YGe at 1.5 Å, which ranks 0.49 J/m² behind: electron barrier 0.40 eV, hole barrier 3.27 eV, dipole +3.27 eV and work of separation 1.05 J/m², with a bare work function of 4.44 eV for Y₃Ge₄ and Ge–N nearest across (its joined cell's furthest atom, of Ge, moved 0.49 Å; less sure, for a field in a slab)"], "bonding": "shortest distance across 2.39 Å (Y–N, the film's atom first); contacts within 1.17 times their covalent radii and 0.7 Å of both atoms' shortest: Y–N 4.4 per nm² at 2.39 Å, Ge–Mg 4.4 per nm² at 2.53 Å", "structure": {"cell_A": [[4.156, 0.0, 0.0], [2.078, 5.408, 0.0], [0.0, 0.0, 46.08]], "symbols": "F Mg N Mg Mg N Mg F F Mg N Mg Mg N Mg F F Mg N Mg Mg N Mg F F Mg N Mg Mg N Mg F F Mg N Mg Mg N Mg F Ge Y Ge Y Ge Ge Y Ge Y Ge Y Ge Ge Y", "substrate_atoms": 40, "positions_from_the_learned_potential_A": [[2.07, 0.21, 6.73], [6.23, 5.4, 7.01], [2.07, 3.57, 7.79], [4.15, 3.29, 7.87], [2.08, 1.61, 8.41], [4.15, 1.27, 8.64], [2.08, 4.71, 9.56], [4.15, 4.35, 9.71], [2.08, 2.09, 10.6], [4.15, 1.78, 10.72], [2.08, 5.23, 11.58], [4.16, 4.89, 11.72], [2.08, 3.26, 12.39], [4.16, 2.92, 12.53], [4.16, 0.96, 13.35], [2.08, 0.62, 13.49], [2.08, 3.72, 14.45], [4.16, 3.38, 14.59], [4.16, 1.42, 15.41], [2.08, 1.08, 15.55], [2.08, 4.86, 16.22], [4.16, 4.52, 16.37], [4.16, 2.56, 17.18], [2.08, 2.21, 17.33], [2.08, 5.32, 18.28], [4.16, 4.98, 18.43], [4.16, 3.01, 19.24], [2.08, 2.67, 19.39], [4.16, 1.06, 20.01], [2.08, 0.69, 20.21], [4.16, 4.13, 21.07], [2.08, 3.56, 21.35], [4.16, 1.76, 22.17], [2.08, 1.31, 22.18], [4.16, 4.74, 23.09], [2.08, 4.44, 23.34], [4.16, 2.74, 24.08], [2.08, 2.59, 24.47], [2.08, 0.5, 24.79], [4.16, 0.61, 24.62], [4.16, 1.76, 39.35], [4.16, 4.75, 38.24], [2.08, 2.41, 38.03], [4.16, 1.64, 36.02], [2.09, 4.15, 36.14], [2.08, 2.44, 34.11], [4.16, 4.71, 33.96], [4.16, 1.12, 32.58], [2.08, 2.91, 31.21], [4.16, 5.17, 31.06], [4.16, 0.54, 29.11], [4.16, 3.47, 29.02], [4.16, 5.18, 27.22], [2.09, 3.07, 26.76]], "relaxed_positions_A": [[2.07, 0.21, 6.73], [6.23, 5.4, 7.01], [2.07, 3.57, 7.79], [4.15, 3.29, 7.87], [2.08, 1.61, 8.41], [4.15, 1.27, 8.64], [2.08, 4.71, 9.56], [4.15, 4.35, 9.71], [2.08, 2.09, 10.6], [4.15, 1.78, 10.72], [2.08, 5.23, 11.58], [4.16, 4.89, 11.72], [2.08, 3.26, 12.39], [4.16, 2.92, 12.53], [4.16, 0.96, 13.35], [2.08, 0.62, 13.49], [2.08, 3.72, 14.45], [4.16, 3.38, 14.59], [4.16, 1.42, 15.41], [2.08, 1.08, 15.55], [2.08, 4.86, 16.22], [4.16, 4.52, 16.37], [4.16, 2.56, 17.18], [2.08, 2.21, 17.33], [2.08, 5.32, 18.28], [4.16, 4.98, 18.43], [4.16, 3.01, 19.24], [2.08, 2.67, 19.39], [4.16, 1.06, 20.04], [2.08, 0.7, 20.21], [4.16, 4.12, 21.08], [2.08, 3.58, 21.3], [4.16, 1.76, 22.13], [2.08, 1.29, 22.21], [4.16, 4.73, 23.07], [2.08, 4.41, 23.34], [4.16, 2.72, 24.07], [2.08, 2.55, 24.42], [2.08, 0.47, 24.79], [4.16, 0.6, 24.58], [4.16, 1.68, 39.34], [4.16, 4.68, 38.23], [2.08, 2.34, 38.02], [4.16, 1.57, 36.02], [2.09, 4.07, 36.13], [2.09, 2.36, 34.1], [4.16, 4.63, 33.95], [4.16, 1.05, 32.57], [2.09, 2.91, 31.21], [4.16, 5.16, 31.06], [4.16, 0.53, 29.11], [4.17, 3.44, 29.02], [4.15, 5.14, 27.21], [2.08, 3.04, 26.75]], "largest_force_eV_per_A": 0.079}, "notes_on_the_results": {"warnings": ["The slab of Mg₂NF carries a field, by which its levels are put 0.31 eV lower at the interface than in its middle. The values are less sure for that."]}, "run_times": ["structure search with the learned potential PET-MAD and D3 (54 atoms): 128 s on 16 vCPUs (AMD EPYC).", "r²SCAN+rVV10 potentials and edges of a bulk crystal in our DFT code (8 atoms): 4 s on 16 vCPUs (AMD EPYC).", "HSE06 band edges of a bulk crystal in our DFT code (8 atoms): 4 s on 16 vCPUs (AMD EPYC).", "r²SCAN+rVV10 relaxation of a slab in our DFT code, 6 runs (14 to 54 atoms): 22 to 123 s each on 16 vCPUs (AMD EPYC, Intel Xeon).", "r²SCAN+rVV10 single point of a slab in our DFT code, 7 runs (14 to 54 atoms): 14 to 121 s each on 16 vCPUs (Intel Xeon).", "r²SCAN+rVV10 relaxation of a slab in our DFT code (54 atoms): 149 s on 16 vCPUs (AMD EPYC)."]}